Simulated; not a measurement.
{"subject": "Segregation of Mg to the Σ17 (410)[001] symmetric tilt boundary of Cu (fcc)", "series": ["Guests at the Σ17 (410)[001] symmetric tilt boundary of Cu (fcc), in which the guest changes", "Mg at the grain boundaries of Cu (fcc), in which the boundary changes", "Mg at the Σ17 (410)[001] symmetric tilt boundary of fcc metals, in which the host changes"], "method": "Plane-wave PAW r²SCAN, at a cutoff of 450 eV, with no spin–orbit coupling, zero-point energy or entropy. The periodic cell has 162 sites and one guest for every 0.79 nm² of the boundary, 9.1 Å from its images. Its size is fixed, and its second boundary, whose atoms are held, is 12.0 Å away. The learned potential PET-MAD proposed forms at the boundary from 24 starts. r²SCAN relaxed 7 of those forms, mostly the likeliest to be lowest. The perfect crystal, in a cell of 108 sites, was searched likewise. The starts had the guest both on sites and in holes, and an atom that it replaces goes to the perfect crystal. A guest beside a vacancy wasn't tried, and a large one may lie lower there. Relaxations ran to 0.015 eV/Å, looser than the program's default, on 4 k-points with a Gaussian smearing of 0.25 eV. Each energy is a single point on 32 k-points, at a smearing of 0.15 eV, with a search for lower electronic states, extrapolated to no smearing. In those the program solves a few k-points and interpolates to the rest, which isn't its default, and the search's trials take a coarser mesh. The other cells' meshes are about as dense. The other methods are such single points on r²SCAN's lowest structures, scaled to their own volume of Cu: PBEsol (360 eV, lengths × 0.9964) and RPBE (360 eV, lengths × 1.0269). Neighbours are an element's atoms up to 1.25 times as far as its nearest. A segregation energy is a form's energy less that of the guest's lowest form in the perfect crystal, so a negative one means that the boundary binds it. Whether the guest would dissolve or precipitate isn't tested.", "known_errors": "In our tests on 14 cases in metals, twice the area moved the lowest segregation energy by 0.04 eV on average (6% of the mean size, and at most 0.20 eV), and the change in the work of separation by 0.05 eV on average (5% of the mean size, and at most 0.39 eV). Harder searches on other potentials found a form over 0.05 eV lower, in the bulk or at the boundary, in none of 40 random cases, and on the faces in 1 of 40.", "lab_check": "This sort missed its lab check, of segregation energies in metals. Differences between guests' enthalpies in one metal were off by 0.43 eV, or 139% of their measured size. The median of three of our higher-energy boundaries stood for a polycrystal. Ours is the lowest site's energy at 0 K, while a measurement is made hot, and averages over many sites.", "clean_boundary": {"method": "r²SCAN", "crystal": "fcc", "sigma": 17, "disorientation_deg": 28.07, "energy_J_m2": 0.984, "excess_volume_A": 0.25, "work_of_separation_J_m2": 2.79, "roomiest_hole_radius_A": 2.03, "roomiest_hole_radius_in_the_bulk_A": 1.79, "repeat_in_coincidence_cells": 1, "found_by": "A search of 1,750 trials on interatomic potentials, ranked by the learned PET-MAD, varied the grains' slide, the boundary's number of atoms and its repeat, at the crystal's composition. r²SCAN relaxed the lowest candidates, and this is the lowest of those that ended soundly, or the simplest that ties with it."}, "in_the_perfect_crystal": [{"form": "in place of Cu", "r²SCAN": {"site_without_the_guest": {"neighbours": "12 Cu at a mean 2.53 Å", "Voronoi_volume_A3": 11.4}, "guest_to_neighbours_A": {"Cu": [2.58, 2.58, 2.58, 2.58, 2.58, 2.58, 2.58, 2.58, 2.58, 2.58, 2.58, 2.58]}, "guest_Voronoi_volume_A3": 12.2, "largest_move_of_the_host_A": 0.05, "guest_Bader_charge_e": 1.59}}], "at_the_boundary": [{"form": "in place of Cu, on the plane (the roomiest site)", "such_places_per_nm2": 3.79, "r²SCAN": {"site_without_the_guest": {"neighbours": "14 Cu at a mean 2.78 Å", "Voronoi_volume_A3": 14.5}, "guest_to_neighbours_A": {"Cu": [2.68, 2.68, 2.71, 2.71, 2.71, 2.71, 2.89, 2.89, 2.93, 2.93, 2.93, 2.93, 2.93, 2.94]}, "guest_Voronoi_volume_A3": 15.4, "largest_move_of_the_host_A": 0.11, "guest_Bader_charge_e": 1.6, "segregation_energy_eV": -0.99}}, {"form": "in place of Cu, on the plane", "such_places_per_nm2": 3.79, "r²SCAN": {"site_without_the_guest": {"neighbours": "12 Cu at a mean 2.58 Å", "Voronoi_volume_A3": 12.3}, "guest_to_neighbours_A": {"Cu": [2.59, 2.6, 2.66, 2.67, 2.69, 2.69, 2.7, 2.7, 2.7, 2.71, 2.82, 2.82]}, "guest_Voronoi_volume_A3": 13.9, "largest_move_of_the_host_A": 0.27, "guest_Bader_charge_e": 1.58, "segregation_energy_eV": -0.41}}, {"form": "on a site of Cu, whose atom it has pushed into a hole, on the plane", "such_places_per_nm2": 3.79, "r²SCAN": {"site_without_the_guest": {"neighbours": "14 Cu at a mean 2.78 Å", "Voronoi_volume_A3": 14.5}, "guest_off_that_site_A": 0.38, "guest_to_neighbours_A": {"Cu": [2.35, 2.51, 2.51, 2.68, 2.68, 2.89, 2.89, 2.89, 2.89]}, "guest_Voronoi_volume_A3": 14.4, "largest_move_of_the_host_but_for_the_pushed_atom_A": 0.24, "guest_Bader_charge_e": 1.59, "segregation_energy_eV": -0.38}}, {"form": "in place of Cu, 2.2 Å from the plane", "such_places_per_nm2": 7.59, "r²SCAN": {"site_without_the_guest": {"neighbours": "12 Cu at a mean 2.58 Å", "Voronoi_volume_A3": 11.9}, "guest_to_neighbours_A": {"Cu": [2.43, 2.51, 2.51, 2.58, 2.61, 2.61, 2.64, 2.69, 2.69, 2.73, 2.92, 2.92]}, "guest_Voronoi_volume_A3": 13.1, "largest_move_of_the_host_A": 0.17, "guest_Bader_charge_e": 1.58, "segregation_energy_eV": -0.13}}, {"form": "in place of Cu, 1.5 Å from the plane", "such_places_per_nm2": 7.59, "r²SCAN": {"site_without_the_guest": {"neighbours": "11 Cu at a mean 2.51 Å", "Voronoi_volume_A3": 11.8}, "guest_to_neighbours_A": {"Cu": [2.44, 2.44, 2.53, 2.6, 2.6, 2.62, 2.62, 2.68, 2.7, 2.73, 2.73, 2.87]}, "guest_Voronoi_volume_A3": 13.0, "largest_move_of_the_host_A": 0.2, "guest_Bader_charge_e": 1.59, "segregation_energy_eV": -0.12}}, {"form": "in place of Cu, 1.9 Å from the plane", "such_places_per_nm2": 7.59, "r²SCAN": {"site_without_the_guest": {"neighbours": "12 Cu at a mean 2.56 Å", "Voronoi_volume_A3": 11.7}, "guest_to_neighbours_A": {"Cu": [2.45, 2.5, 2.5, 2.54, 2.63, 2.63, 2.68, 2.68, 2.7, 2.7, 2.76, 2.87]}, "guest_Voronoi_volume_A3": 12.9, "largest_move_of_the_host_A": 0.23, "guest_Bader_charge_e": 1.58, "segregation_energy_eV": -0.1}}, {"form": "in place of Cu, on the plane (the tightest site)", "such_places_per_nm2": 3.79, "r²SCAN": {"site_without_the_guest": {"neighbours": "10 Cu at a mean 2.42 Å", "Voronoi_volume_A3": 10.8}, "guest_to_neighbours_A": {"Cu": [2.43, 2.43, 2.46, 2.46, 2.47, 2.47, 2.5, 2.51, 2.6, 2.6]}, "guest_Voronoi_volume_A3": 11.8, "largest_move_of_the_host_A": 0.09, "guest_Bader_charge_e": 1.56, "segregation_energy_eV": 0.45}}], "lowest_form": {"segregation_energy_eV": {"r²SCAN": -0.99, "PBEsol": -1.03, "RPBE": -0.85}, "agreement": "The methods agree on the sign. In r²SCAN, PBEsol and RPBE the boundary binds the guest. They span 0.18 eV, or 17% of the largest."}, "cohesion": {"method": "The cell is parted at the weakest cut that was found for the clean boundary (others may be as weak) by 13 Å of vacuum, with a dipole correction, and relaxed. The change in the work of separation is the guest's energy on the faces less that in its lowest form at the boundary (Rice and Wang's measure), so a positive one strengthens it and a negative one embrittles it. This is ideal brittle parting, with no plasticity, and it matters only as far as the guest gathers there. r²SCAN relaxed 3 of the potential's forms on the faces.", "lab_check": "This sort passed its lab check, of the sign of a guest's effect on cohesion in metals. Most of those measurements are loose, and the size of the change is unchecked.", "with_the_guest_in_its_lowest_form_on_or_just_under_either_face": {"form": "in place of Cu, 0.4 Å beyond the outermost plane of a face", "r²SCAN": {"site_without_the_guest": {"neighbours": "6 Cu at a mean 2.46 Å"}, "guest_off_that_site_A": 0.37, "guest_to_neighbours_A": {"Cu": [2.64, 2.64, 2.67, 2.67, 2.68, 2.7]}, "largest_move_of_the_host_A": 0.09, "guest_Bader_charge_e": 1.36, "change_in_work_function_eV": -0.36, "segregation_energy_eV": -0.92}, "change_in_work_of_separation_eV_per_guest": {"r²SCAN": 0.08, "PBEsol": 0.04, "RPBE": 0.31}, "at_this_coverage": {"r²SCAN": {"J_m2": 0.02, "percent_of_the_clean_work": 0.6}}, "agreement": "In r²SCAN and RPBE it raises the work of separation of the boundary. In PBEsol the value is within 0.05 eV of zero. They span 0.27 eV, or 87% of the largest."}, "with_the_guest_left_where_that_cut_finds_it": {"form": "in place of Cu, 0.3 Å beneath the outermost plane of a face, though open to the vacuum", "r²SCAN": {"site_without_the_guest": {"neighbours": "8 Cu at a mean 2.50 Å"}, "guest_off_that_site_A": 0.47, "guest_to_neighbours_A": {"Cu": [2.63, 2.63, 2.66, 2.66, 2.78, 2.78, 2.79, 2.8]}, "largest_move_of_the_host_A": 0.12, "guest_Bader_charge_e": 1.48, "change_in_work_function_eV": -0.16, "segregation_energy_eV": -0.81}, "change_in_work_of_separation_eV_per_guest": {"r²SCAN": 0.18, "PBEsol": 0.17, "RPBE": 0.33}, "at_this_coverage": {"r²SCAN": {"J_m2": 0.04, "percent_of_the_clean_work": 1.3}}, "agreement": "The methods agree on the sign. In r²SCAN, PBEsol and RPBE it raises the work of this parting, which isn't the easiest. They span 0.16 eV, or 48% of the largest."}}, "structure": {"about": "The lowest form at the boundary, relaxed in r²SCAN, in Å, from the guest outwards. The boundary is normal to z.", "cell": [[5.363, -7.371, 0.0], [5.363, 7.371, 0.0], [0.0, 0.0, 23.923]], "atoms": "Mg 0.00 0.00 0.00; Cu 1.85 -1.94 0.00; Cu -1.85 -1.94 0.00; Cu 1.88 1.55 1.17; Cu -1.88 1.55 1.17; Cu -1.88 1.56 -1.17; Cu 1.88 1.56 -1.18; Cu 0.00 -2.21 1.87; Cu 0.00 -2.21 -1.87; Cu 1.83 -0.60 2.21; Cu 1.83 -0.60 -2.21; Cu -1.83 -0.60 -2.21; Cu -1.83 -0.60 2.21; Cu 0.00 1.10 2.72; Cu 0.00 1.10 -2.72; Cu -3.59 -0.05 0.01; Cu 3.59 -0.05 0.00; Cu 0.00 3.28 1.53; Cu 0.00 3.28 -1.54; Cu 0.00 -3.67 0.00; Cu -1.78 3.66 0.00; Cu 1.78 3.66 0.00; Cu 0.00 -1.00 4.03; Cu 0.00 -1.00 -4.03; Cu 3.60 -2.24 1.86; Cu 3.60 -2.24 -1.87; Cu -3.60 -2.24 1.86; Cu -3.60 -2.24 -1.87; Cu 1.77 -4.03 1.55; Cu -1.78 -4.03 1.55; Cu 1.78 -4.03 -1.55; Cu -1.77 -4.03 -1.55; Cu 3.61 1.12 2.78; Cu -3.61 1.11 2.78; Cu 3.61 1.12 -2.78; Cu -3.61 1.12 -2.78; Cu 1.79 2.92 3.22; Cu -1.79 2.92 3.22; Cu 1.79 2.92 -3.22; Cu -1.79 2.92 -3.22; Cu 1.79 0.71 4.44; Cu -1.79 0.71 4.44; Cu 1.79 0.71 -4.44; Cu -1.79 0.71 -4.44; Cu 1.79 -2.70 3.63; Cu 1.79 -2.70 -3.63; Cu -1.80 -2.70 3.63; Cu -1.80 -2.70 -3.63; Cu 0.00 5.46 0.00; Cu 0.00 2.46 4.90; Cu 0.00 2.46 -4.90; Cu 0.00 -4.45 3.23; Cu 3.59 -1.01 4.04; Cu 0.00 -4.44 -3.23; Cu 3.59 -1.01 -4.04; Cu -3.59 -1.01 4.04; Cu -3.59 -1.01 -4.04; Cu 0.00 4.65 3.62; Cu 0.00 4.65 -3.62; Cu 0.00 -5.82 -1.16; Cu 0.00 -5.82 1.15; Cu -0.01 0.29 6.19; Cu -0.01 0.29 -6.19; Cu 1.78 -1.43 5.78; Cu 1.78 -1.43 -5.79; Cu 0.00 -3.15 5.36; Cu -1.79 -1.43 5.78; Cu 0.00 -3.15 -5.37; Cu -1.79 -1.43 -5.79; Cu 1.78 4.21 5.36; Cu -1.79 4.21 5.36; Cu 1.78 4.21 -5.37; Cu -1.79 4.21 -5.37; Cu 0.00 6.78 2.19; Cu 0.00 6.78 -2.19; Cu 1.78 2.02 6.61; Cu 1.78 2.01 -6.62; Cu -1.79 2.02 6.61; Cu -1.79 2.02 -6.62; Cu 3.57 0.29 6.19; Cu 3.57 0.29 -6.20; Cu -3.58 0.29 6.19; Cu -3.58 0.29 -6.20; Cu 1.78 -4.90 4.91; Cu 1.78 -4.90 -4.92; Cu -1.79 -4.90 4.91; Cu -1.79 -4.90 -4.92; Cu -0.01 -1.85 7.53; Cu -0.01 -1.85 -7.53; Cu -0.01 3.76 7.07; Cu -0.01 3.76 -7.08; Cu 0.00 -6.66 4.47; Cu 0.00 -6.66 -4.47; Cu 1.78 -3.60 7.08; Cu 1.78 -3.60 -7.08; Cu 1.78 -0.13 7.94; Cu -1.80 -3.60 7.08; Cu 1.78 -0.14 -7.94; Cu -1.80 -3.60 -7.08; Cu -1.79 -0.13 7.94; Cu -1.80 -0.14 -7.94; Cu 0.00 5.93 5.79; Cu 0.00 5.93 -5.79; Cu -0.01 1.56 8.35; Cu -0.01 1.56 -8.35; Cu -0.01 -5.35 6.62; Cu -0.01 -5.35 -6.62; Cu 3.57 -1.85 7.53; Cu 3.57 -1.85 -7.53; Cu -3.58 -1.85 7.53; Cu -3.58 -1.85 -7.53; Cu 3.57 1.57 8.35; Cu 3.57 1.57 -8.35; Cu -3.58 1.57 8.35; Cu -3.58 1.57 -8.35; Cu 1.78 3.31 -8.76; Cu 1.78 3.31 8.76; Cu -1.80 3.31 8.76; Cu -1.80 3.31 -8.76; Cu -0.01 -4.06 8.76; Cu -0.01 -4.06 -8.76; Cu 1.78 -2.25 9.23; Cu 1.78 -2.25 -9.23; Cu -1.80 -2.25 9.23; Cu -1.80 -2.25 -9.23; Cu -0.01 -0.54 9.77; Cu -0.01 -0.54 -9.77; Cu 1.78 1.07 -10.11; Cu 1.78 1.07 10.11; Cu -1.80 1.07 -10.11; Cu -1.80 1.07 10.11; Cu 3.57 -0.54 9.77; Cu 3.57 -0.54 -9.77; Cu -3.59 -0.54 9.77; Cu -3.59 -0.54 -9.77; Cu -0.01 5.12 -9.23; Cu -0.01 5.12 9.23; Cu -0.01 7.24 -7.94; Cu -0.01 7.24 7.94; Cu -0.01 2.91 -10.43; Cu -0.01 2.91 10.43; Cu -0.01 -2.68 -10.81; Cu -0.01 -2.68 10.81; Cu 1.78 -4.46 -10.43; Cu 1.78 -4.46 10.43; Cu -1.80 -4.46 -10.43; Cu -1.80 -4.46 10.43; Cu -0.01 -6.30 -10.11; Cu -0.01 -6.30 10.11; Cu 1.78 4.70 -10.81; Cu 1.78 4.70 10.81; Cu -1.80 4.70 -10.81; Cu -1.80 4.70 10.81; Cu -0.01 0.75 -11.96; Cu 1.78 -1.10 -11.96; Cu -1.80 -1.10 -11.96; Cu 1.78 2.55 -11.96; Cu -1.80 2.55 -11.96; Cu 3.57 0.75 -11.96; Cu -3.59 0.75 -11.96; Cu -0.01 -4.82 -11.96; Cu -0.01 6.27 -11.96"}, "run_times": ["relaxations with the learned potential PET-MAD, which propose the guest's sites, 3 runs (108 to 162 atoms): 126 to 403 s each on 16 vCPUs (AMD EPYC, Intel Xeon).", "r²SCAN relaxation, 13 runs (108 to 163 atoms): 95 to 1,431 s each on 8 vCPUs (AMD EPYC, Intel Xeon).", "r²SCAN single point, with a search for lower electronic states, in the DFT code, 8 runs (108 to 163 atoms): 354 to 1,879 s each on 16 vCPUs (AMD EPYC, Intel Xeon).", "r²SCAN single point, with a search for lower electronic states, in the DFT code, 3 runs (108 to 162 atoms): 30 to 83 s each on one H200.", "PBEsol stresses of the perfect crystal, for its lattice, in the DFT code (1 atoms): 4 s on 16 vCPUs (AMD EPYC).", "PBEsol single point, with a search for lower electronic states, in the DFT code, 2 runs (108 atoms): 319 to 541 s each on 8 vCPUs (AMD EPYC).", "RPBE stresses of the perfect crystal, for its lattice, in the DFT code (1 atoms): 5 s on 16 vCPUs (AMD EPYC).", "RPBE single point, with a search for lower electronic states, in the DFT code, 2 runs (108 atoms): 466 to 658 s each on 8 vCPUs (AMD EPYC).", "PBEsol single point, with a search for lower electronic states, in the DFT code, 2 runs (162 atoms): 546 to 1,378 s each on 16 vCPUs (AMD EPYC, Intel Xeon).", "RPBE single point, with a search for lower electronic states, in the DFT code, 2 runs (162 atoms): 600 to 647 s each on 16 vCPUs (Intel Xeon).", "r²SCAN relaxation (162 atoms): 13 s on one H200.", "r²SCAN relaxation, 4 runs (162 to 163 atoms): 149 to 335 s each on 16 vCPUs (AMD EPYC, Intel Xeon).", "r²SCAN single point, with a search for lower electronic states, in the DFT code, 2 runs (162 atoms): 74 to 90 s each on one H100.", "PBEsol single point, with a search for lower electronic states, in the DFT code, 2 runs (162 atoms): 32 to 33 s each on one H100.", "PBEsol single point, with a search for lower electronic states, in the DFT code (162 atoms): 30 s on one H200.", "RPBE single point, with a search for lower electronic states, in the DFT code, 2 runs (162 atoms): 35 to 44 s each on one H100.", "RPBE single point, with a search for lower electronic states, in the DFT code (162 atoms): 32 s on one H200."]}